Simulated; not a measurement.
{"property": "how strain changes a point defect's energies", "host": "α-Al2O3", "formula": "Al2O3", "defect": "Ru on a site of Al", "symbol": "Ru_Al", "method": "Plane-wave PAW DFT, in a supercell of 190 sites with one k-point away from Γ, Gaussian smearing of 0.01 eV and no symmetry, at 0 K and without vibrations, dispersion or spin–orbit coupling. Each charge starts from its own lowest site, structure and spin, which a search of many sites, rebonded shapes and random moves had found in r²SCAN and HSE06, without strain. HSE06 relaxed the atoms to 0.005 eV/Å without strain, and to 0.01 at each strain of the series. DD-r²SCAN and r²SCAN each moved the atoms again, without strain. Each method has its own lattice and elastic constants, and its cutoff's middle is 510 eV in HSE06, 570 eV in DD-r²SCAN and 570 eV in r²SCAN. DD-r²SCAN is a dielectric-dependent global hybrid on r²SCAN, whose 32.2% of exact exchange is the inverse of r²SCAN's optical permittivity. G₀W₀ gives only the slope of the host's gap, on r²SCAN's orbitals and lattice and among 4×4×4 k-points. Each relaxed cell was searched for lower electronic states, with an open shell's net spin held. A strained one starts from the unstrained structure and magnetic order, so another form may come lower under strain. Dipoles come from the stress less the perfect supercell's, averaged over the defect's own symmetry. Charged formation energies have Kumagai and Oba's correction, with r²SCAN's static permittivity and its slope in the strain. Their dipoles take the band edge's own slope, in place of the program's estimated offset.", "known_error": "Against measurements, and as a share of their mean size, HSE06 missed the volumes of 12 dopants in Si, Ge, GaAs and diamond by 20% on average, the pressure shifts of 16 levels in Si, Ge, GaAs and InP by 19%, and the traceless dipoles of 6 defects in Si and diamond by 26%, with every clear sign right. Most of those levels' shifts are largely the band's own. No other host was checked, and so no oxide or nitride.", "definitions": "Strain and stress are positive in tension. The conventional cell's a lies along x and its b in the plane of x and y, and tensors are listed as xx, yy, zz, yz, xz and xy. The elastic dipole is minus the formation energy's slope in the strain, with the atoms' chemical potentials fixed. The relaxation volume is that energy's slope in the pressure, where 1 Å³ is 6.24 meV/GPa. It's the crystal's change of volume at a fixed number of sites. An atom's listed neighbours are only its nearest, and may leave out bonds that are over about a tenth longer. A charged defect's values depend on where its electrons go, and have the Fermi level tied to the valence band's top unless they name the conduction band. Where a strain splits either edge, dipoles and slopes take its mean, while the series takes the highest valence state and the lowest conduction one. Under biaxial strain the crystal is a film on the named plane with a free face, and under uniaxial stress a bar along the named direction with free sides, both by linear elasticity. Slopes are for the printed orientation under each equivalent plane or direction. The series takes at each sign the one that lowers the energy most, as if the defect could turn. Each charge is oriented and turned by itself, so the difference of two charges' printed slopes needn't be a level's. The values hold only for the printed form and its copies under the host's symmetry. Any form on an unlike site or along an unlike bond wasn't strained, though it can lie close in energy and have slopes of the other sign.", "notes": ["By the search it can also take the charge -5 and +2, at which it wasn't strained.", "All the methods share a supercell and k-point that needn't have the host's symmetry. Where an unpaired electron has nearly equal orbitals to choose from, that can pick one or turn the dipole."], "host_crystal": {"space_group": "R-3c", "a_b_c_Å": {"HSE06": [4.753, 4.753, 12.98], "DD-r²SCAN": [4.719, 4.719, 12.89], "r²SCAN": [4.759, 4.759, 12.996]}, "volume_per_atom_Å3": {"HSE06": 8.46, "DD-r²SCAN": 8.29, "r²SCAN": 8.5}, "bulk_modulus_GPa": {"HSE06": 258, "DD-r²SCAN": 277, "r²SCAN": 255}, "elastic_constants_in_HSE06_GPa": {"C11": 500, "C12": 166, "C13": 121, "C14": 21, "C24": -21, "C33": 503, "C44": 150, "C56": 21, "C66": 167}, "band_gap_eV": {"HSE06": 8.17, "DD-r²SCAN": 10.51, "r²SCAN": 7.15}, "gap_under_pressure_meV_per_GPa": {"HSE06": 51.3, "DD-r²SCAN": 50.2, "r²SCAN": 49.6, "G₀W₀": 56.8}, "dipole_to_add_per_unit_charge_for_the_conduction_band_in_HSE06_eV": [17.6, 17.6, 5.3, 0.0, 0.0, 0.0]}, "states": [{"charge": 1, "net_spin_μB": 2, "structure_in_HSE06": {"point_group_within_0.04_Å": "1", "in_words": "One Ru has 6 O at 1.91 to 2.00 Å and 1 Al at 2.70 Å, and lies on a site of Al, which in the perfect crystal has 6 neighbours at a mean 1.91 Å. The largest moments, in μB, are 1.52 on Ru and 0.13 on O.", "nearest_atoms_Å": ["Ru 0.00 0.00 0.00", "O -0.92 -1.39 0.92", "O 1.73 -0.08 0.92", "O -0.77 1.56 0.93", "O 0.72 1.31 -1.29", "O 0.78 -1.27 -1.31", "O -1.50 -0.01 -1.32", "Al -0.01 0.01 -2.70"]}, "Bader_charges_and_volumes_in_HSE06": "Ru +1.95 e and 9.9 Å³; the perfect host's Al +2.59 e and 3.1 Å³; the perfect host's O -1.72 e and 12.0 Å³", "elastic_dipole_eV": {"HSE06": [7.6, 6.0, 14.6, 0.3, 0.7, -0.9], "DD-r²SCAN": [8.3, 6.7, 15.5, 0.4, 0.7, -1.0], "r²SCAN": [8.2, 6.4, 15.3, 0.2, 0.4, -0.7]}, "relaxation_volume_Å3": {"HSE06": 5.9, "DD-r²SCAN": 6.0, "r²SCAN": 6.4}, "relaxation_volume_with_the_Fermi_level_at_the_conduction_band_Å3": {"HSE06": 14.2, "DD-r²SCAN": 14.0, "r²SCAN": 14.3}, "slopes_of_the_formation_energy": {"meV_per_%_of_biaxial_strain": {"(0 0 1)": {"HSE06": -65, "DD-r²SCAN": -75, "r²SCAN": -75}}, "meV_per_%_of_strain_under_uniaxial_stress": {"[1 0 0]": {"HSE06": -32, "DD-r²SCAN": -37, "r²SCAN": -38}, "[0 1 0]": {"HSE06": -30, "DD-r²SCAN": -33, "r²SCAN": -29}, "[1 1 0]": {"HSE06": -6, "DD-r²SCAN": -10, "r²SCAN": -13}}}}, {"charge": 0, "net_spin_μB": 1, "structure_in_HSE06": {"point_group_within_0.04_Å": "3", "in_words": "One Ru has 6 O at 2.00 to 2.02 Å and 4 Al at 2.67 to 2.80 Å, and lies on a site of Al, which in the perfect crystal has 6 neighbours at a mean 1.91 Å. The largest moments, in μB, are 0.81 on Ru.", "nearest_atoms_Å": ["Ru 0.00 0.00 0.00", "O -0.79 1.59 0.93", "O 1.77 -0.11 0.93", "O -0.98 -1.48 0.93", "O 0.78 -1.30 -1.34", "O -1.51 -0.02 -1.34", "O 0.74 1.32 -1.34", "Al 0.00 0.00 -2.67", "Al 2.40 -1.38 -0.43", "Al -0.01 2.77 -0.43", "Al -2.40 -1.39 -0.43"]}, "Bader_charges_and_volumes_in_HSE06": "Ru +1.56 e and 11.0 Å³", "elastic_dipole_eV": {"HSE06": [10.3, 10.3, 9.8, 0.0, 0.0, 0.0], "DD-r²SCAN": [11.4, 11.4, 10.6, 0.0, 0.0, 0.0], "r²SCAN": [10.8, 10.8, 10.0, 0.0, 0.0, 0.0]}, "relaxation_volume_Å3": {"HSE06": 6.3, "DD-r²SCAN": 6.5, "r²SCAN": 6.6}, "slopes_of_the_formation_energy": {"meV_per_%_of_biaxial_strain": {"(0 0 1)": {"HSE06": -159, "DD-r²SCAN": -177, "r²SCAN": -169}}, "meV_per_%_of_strain_under_uniaxial_stress": {"[1 0 0], [0 1 0], [1 1 0]": {"HSE06": -56, "DD-r²SCAN": -63, "r²SCAN": -60}}}}, {"charge": -1, "net_spin_μB": 0, "structure_in_HSE06": {"point_group_within_0.1_Å": "3", "in_words": "One Ru has 6 O at 2.06 Å, 1 Al at 2.55 Å and 3 Al at 2.75 Å, and lies on a site of Al, which in the perfect crystal has 6 neighbours at a mean 1.91 Å.", "nearest_atoms_Å": ["Ru 0.00 0.00 0.00", "O 0.76 1.36 -1.35", "O -1.56 -0.02 -1.35", "O -1.01 -1.50 0.99", "O 1.81 -0.13 0.99", "O -0.79 1.63 0.99", "O 0.80 -1.34 -1.35", "Al 0.00 0.00 -2.55", "Al 0.00 2.72 -0.38", "Al 2.36 -1.36 -0.38", "Al -2.35 -1.36 -0.38"]}, "Bader_charges_and_volumes_in_HSE06": "Ru +1.06 e and 12.3 Å³", "elastic_dipole_eV": {"HSE06": [15.6, 15.6, 7.4, 0.0, 0.0, 0.0], "DD-r²SCAN": [17.1, 17.1, 8.3, 0.0, 0.0, 0.0], "r²SCAN": [15.9, 15.9, 7.3, 0.0, 0.0, 0.0]}, "relaxation_volume_Å3": {"HSE06": 7.9, "DD-r²SCAN": 8.1, "r²SCAN": 8.1}, "relaxation_volume_with_the_Fermi_level_at_the_conduction_band_Å3": {"HSE06": -0.3, "DD-r²SCAN": 0.0, "r²SCAN": 0.1}, "slopes_of_the_formation_energy": {"meV_per_%_of_biaxial_strain": {"(0 0 1)": {"HSE06": -277, "DD-r²SCAN": -302, "r²SCAN": -284}}, "meV_per_%_of_strain_under_uniaxial_stress": {"[1 0 0], [0 1 0], [1 1 0]": {"HSE06": -97, "DD-r²SCAN": -106, "r²SCAN": -100}}}}], "levels": [{"transition": "(+1/0)", "above_the_valence_band_eV": {"HSE06": 2.71, "DD-r²SCAN": 3.67, "r²SCAN": 2.16}, "growth_of_its_distance_from_the_valence_band_meV_per_GPa": {"HSE06": 2, "DD-r²SCAN": 3, "r²SCAN": 1}, "growth_of_its_distance_from_the_conduction_band_meV_per_GPa": {"HSE06": 49, "DD-r²SCAN": 47, "r²SCAN": 48}}, {"transition": "(0/-1)", "above_the_valence_band_eV": {"HSE06": 4.36, "DD-r²SCAN": 5.44, "r²SCAN": 3.68}, "growth_of_its_distance_from_the_valence_band_meV_per_GPa": {"HSE06": 10, "DD-r²SCAN": 10, "r²SCAN": 9}, "growth_of_its_distance_from_the_conduction_band_meV_per_GPa": {"HSE06": 41, "DD-r²SCAN": 40, "r²SCAN": 40}}], "agreement_of_the_methods": "Each of the defect's volumes and slopes has 3 methods. Of the 15 that aren't close to zero, they agree on every sign, and their range is a median 9% of the largest size. They agree on the order of the charges' volumes.", "series_in_HSE06": {"hydrostatic_pressure": {"volume_change_%": [-1.5, 0.0, 1.5], "pressure_GPa": [3.99, 0.0, -3.74], "band_gap_eV": [8.369, 8.17, 7.973], "charge_+1": {"change_in_formation_energy_meV": [147, 0, -140], "the_same_at_the_conduction_band_meV": [346, 0, -337], "mean_distance_from_Ru_to_its_6_nearest_O_Å": [1.958, 1.965, 1.972]}, "charge_0": {"change_in_formation_energy_meV": [155, 0, -148], "mean_distance_from_Ru_to_its_6_nearest_O_Å": [2.005, 2.013, 2.021]}, "charge_-1": {"change_in_formation_energy_meV": [193, 0, -186], "mean_distance_from_Ru_to_its_6_nearest_O_Å": [2.054, 2.064, 2.074]}, "(+1/0)_above_the_valence_band_eV": [2.72, 2.712, 2.705], "(0/-1)_above_the_valence_band_eV": [4.402, 4.365, 4.326]}, "biaxial_strain_on_(0 0 1)": {"strain_%": [-2.0, -1.0, 0.0, 1.0, 2.0], "stress_GPa": [-13.01, -6.29, 0.0, 5.88, 11.37], "volume_change_per_unit_strain": 1.52, "band_gap_eV": [8.594, 8.408, 8.17, 7.843, 7.519], "rise_of_the_valence_top_beyond_its_mean_slope_meV": [222, 88, 0, -2, -6], "charge_+1": {"change_in_formation_energy_meV": [352, 152, 0, -66, -134], "the_same_at_the_conduction_band_meV": [776, 390, 0, -393, -785], "mean_distance_from_Ru_to_its_6_nearest_O_Å": [1.95, 1.958, 1.965, 1.973, 1.98]}, "charge_0": {"change_in_formation_energy_meV": [312, 158, 0, -159, -318], "mean_distance_from_Ru_to_its_6_nearest_O_Å": [1.996, 2.005, 2.013, 2.022, 2.031]}, "charge_-1": {"change_in_formation_energy_meV": [306, 183, 0, -280, -564], "mean_distance_from_Ru_to_its_6_nearest_O_Å": [2.044, 2.054, 2.064, 2.074, 2.084]}, "(+1/0)_above_the_valence_band_eV": [2.673, 2.718, 2.712, 2.619, 2.528], "(0/-1)_above_the_valence_band_eV": [4.359, 4.39, 4.365, 4.244, 4.12]}, "uniaxial_stress_along_[1 0 0]_unless_another_is_named": {"strain_%": [-1.0, 0.0, 1.0], "stress_GPa": [-4.3, 0.0, 4.23], "volume_change_per_unit_strain": 0.53, "band_gap_eV": [8.242, 8.17, 8.053], "rise_of_the_valence_top_beyond_its_mean_slope_meV": [40, 0, 0], "charge_+1": {"direction": ["[1 1 0]", null, "[1 0 0]"], "change_in_formation_energy_meV": [46, 0, -33], "the_same_at_the_conduction_band_meV": [118, 0, -150], "mean_distance_from_Ru_to_its_6_nearest_O_Å": [1.963, 1.965, 1.968]}, "charge_0": {"change_in_formation_energy_meV": [55, 0, -56], "mean_distance_from_Ru_to_its_6_nearest_O_Å": [2.01, 2.013, 2.016]}, "charge_-1": {"change_in_formation_energy_meV": [55, 0, -98], "mean_distance_from_Ru_to_its_6_nearest_O_Å": [2.061, 2.064, 2.068]}, "(+1/0)_above_the_valence_band_eV": [2.721, 2.712, 2.689], "(0/-1)_above_the_valence_band_eV": [4.365, 4.365, 4.323]}}, "run_times": ["HSE06 relaxation and search for lower states of the perfect supercell, in the DFT code (190 atoms): 35 s on one H200.", "HSE06 relaxation and search for lower states, in the DFT code, 3 runs (190 atoms): 36 to 63 s each on one H200.", "HSE06 relaxations and searches for lower states under strain of the perfect supercell, in the DFT code (190 atoms): 43 s on one H100.", "HSE06 relaxations and searches for lower states under strain of the perfect supercell, in the DFT code, 3 runs (190 atoms): 38 to 74 s each on one H200.", "HSE06 relaxations and searches for lower states under strain, in the DFT code, 3 runs (190 atoms): 215 to 348 s each on one H200.", "DD-r²SCAN relaxation and search for lower states of the perfect supercell, in the DFT code (190 atoms): 36 s on one H200.", "DD-r²SCAN relaxation and search for lower states, in the DFT code, 3 runs (190 atoms): 56 to 93 s each on one H200.", "r²SCAN relaxation and search for lower states of the perfect supercell, in the DFT code (190 atoms): 118 s on 8 vCPUs (AMD EPYC).", "r²SCAN relaxation and search for lower states, in the DFT code, 3 runs (190 atoms): 189 to 626 s each on 8 vCPUs (AMD EPYC)."]}